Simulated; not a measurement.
{"formula": "Ta5V5Ga6", "space_group": "Pm", "property": "orbital make-up of the electronic states", "method": {"name": "r²SCAN, with Löwdin's projections of the states", "program": "our DFT code", "known_error": "In our tests on 61 crystals, our DFT code and VASP agreed within 0.05 eV on a centre and 1 point on a share nine times in ten, but another choice of orbitals often changes a share by 10 to 60% of itself, and typically moves a centre by 0.1 eV, or by 0.3 for an early metal's d and 0.7 for a metal's p."}, "notes": ["Our DFT code projects the states on free atoms' orbitals, made orthogonal by Löwdin's method, and our own script averages over energy, so counts and shares are approximate.", "A shell's centre is the mean energy of the middle 80% of its filled states, over all its element's atoms, and its marks are the means around their 10% and 90% points. Its count includes its share of the bonds, so a formally empty shell has one too.", "Energies are from the Fermi level, and states are counted down to −17 eV. A shell may have gaps between its marks, so its centre is a mean and needn't be a level. Weight in a distant band can pull a mark far out, and the centre too.", "Densities of states are of both spins, and are converged to about 5%, except beside narrow peaks and in dips. Those at the Fermi level are averaged over about 0.1 eV, so beside a steep edge they take in its tail.", "The rest of the states lies in shells that aren't named, such as most elements' outer s, or in no orbital, as between the atoms. Most metals' empty p shells aren't projected on, so their neighbours' counts and shares take in part of that weight.", "These states are calculated without spin–orbit coupling, which would split Ta 5d.", "The remaining notes are on the crystal's structure and ground state.", "r²SCAN can give a metal moments that are too large, or that the real one lacks, and can choose the wrong order."], "values": {"filled_shells": {"Ta 5d": {"electrons_per_atom": 4.0, "centre_eV": -2.1, "lower_mark_eV": -5.2, "upper_mark_eV": -0.6}, "V 3d": {"electrons_per_atom": 3.9, "centre_eV": -1.52, "lower_mark_eV": -4.0, "upper_mark_eV": -0.3}, "Ga 4s": {"electrons_per_atom": 1.1, "centre_eV": -7.12, "lower_mark_eV": -9.2, "upper_mark_eV": -3.3}, "Ga 4p": {"electrons_per_atom": 2.5, "centre_eV": -2.98, "lower_mark_eV": -6.7, "upper_mark_eV": -1.0}}, "states_at_the_fermi_level_per_eV_per_atom": 0.7, "mean_states_per_eV_per_atom_in_ranges_from_the_fermi_level": {"−1.5 to 0 eV": 0.94, "−0.3 to 0 eV": 0.72, "0 to 0.3 eV": 0.6, "0 to 1.5 eV": 0.66}, "shares_at_the_fermi_level_percent": {"V 3d": 57, "Ta 5d": 31, "Ga 4p": 6, "Ga 4s": 1, "the rest": 4}, "states_at_the_fermi_level_per_eV_per_atom_of_its_element": {"Ta 5d": 0.7, "V 3d": 1.26, "Ga 4s": 0.019, "Ga 4p": 0.12}}, "structure": {"cell": {"a": 7.323, "b": 4.978, "c": 7.596, "beta": 118.59}, "sites": [["Ta", "1a", 0, 0, 0], ["Ta", "1a", 0.2115, 0, 0.7573], ["Ta", "1a", 0.4568, 0, 0.2455], ["Ta", "1b", 0.1973, 0.5, 0.2493], ["Ta", "1b", 0.4059, 0.5, 0.0005], ["V", "1b", 0.9462, 0.5, 0.7517], ["V", "2c", 0.5335, 0.2499, 0.6671], ["V", "2c", 0.8675, 0.2493, 0.3276], ["Ga", "1a", 0.2044, 0, 0.4027], ["Ga", "1a", 0.6203, 0, 0.9988], ["Ga", "1a", 0.8042, 0, 0.5991], ["Ga", "1b", 0.1933, 0.5, 0.6001], ["Ga", "1b", 0.6088, 0.5, 0.408], ["Ga", "1b", 0.7907, 0.5, 0.995]], "relaxed_in": "r²SCAN", "starting_structure": "a guess, made by putting other elements into another crystal's structure, and relaxing or resizing it with learned potentials"}, "ground_state": {"method": "r²SCAN", "program": "our DFT code", "energy_above_hull_meV_per_atom": 15, "magnetic_order": "antiferromagnetic"}, "notes_on_the_results": {"notes": ["Within 1.5 eV of the Fermi level the density of states, per eV and atom and averaged over about 0.1 eV, is highest (1.40) at −1.15 eV. It stays above half of that from −2.53 to −0.68 eV, which reaches beyond those 1.5 eV. Within 1.5 eV of the Fermi level it is lowest (0.45) at +0.35 eV.", "The remaining notes are on the crystal's structure and ground state.", "The crystal's relaxation began in space group Amm2 with 16 atoms in the primitive cell, and didn't keep that symmetry."]}, "run_times": {"this_property": ["Our DFT code, r²SCAN single point with density of states (32 atoms, 150 k-points, 810-point k-mesh for the density of states, spin-polarised): 15 min on 16 vCPUs (AMD EPYC)."]}}